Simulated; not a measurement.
{"formula": "BaRhOF4", "space_group": "Pbcm", "property": "infrared spectrum", "method": {"name": "PBEsol+U (U = 3.5 eV on Rh), from the harmonic vibrations at Γ and the Born charges", "program": "dft", "known_error": "In our tests of r²SCAN on 200 measured infrared and Raman lines of 41 crystals, half of the frequencies were within 1.6% and nine in ten within 7%, soft ones worst, but no intensity was compared with a measurement; none of those tests was on a magnet or was in PBEsol+U."}, "notes": ["By symmetry, the optical modes are 12Ag + 13B1g + 9B2g + 8B3g, seen in Raman spectra alone; 8B1u + 12B2u + 11B3u, seen in infrared spectra alone; and 8Au, seen in neither.", "Only a few kinds of bond are examined in naming a mode's motion, so it may also stretch others.", "The lines are at their harmonic, transverse frequencies. Stability away from Γ wasn't calculated. Intensities are areas, averaged over directions and for a mole of the formula as it's written. A relative one has the largest as 100, and is null where symmetry forbids the line. Brackets give the direction of the field that is absorbed. Only the main shares of the kinetic energy are given.", "HSE06, or a U, can also open a gap in a crystal that is really a metal, and an insulator's response then doesn't apply to it.", "The remaining notes are on the crystal's structure and ground state.", "Without a U, r²SCAN can turn an insulating oxide or halide with moments into a metal.", "r²SCAN can give a metal moments that are too large, or that the real one lacks, and can choose the wrong order."], "caution": "Some of these results are doubtful; see the notes after them.", "structure": {"cell": {"a": 5.227, "b": 13.775, "c": 5.483}, "sites": [["Ba", "4d", 0.236, 0.0928, 0.25], ["Rh", "4d", 0.1946, 0.8242, 0.25], ["O", "4c", 0.9574, 0.25, 0], ["F", "4d", 0.1095, 0.4112, 0.25], ["F", "4d", 0.4852, 0.2548, 0.25], ["F", "8e", 0.3248, 0.5806, 0.5059]], "relaxed_in": "r²SCAN", "starting_structure": "a guess, made by putting other elements into another crystal's structure, and relaxing or resizing it with learned potentials"}, "values": {"infrared_active_lines": 31, "strongest_line_cm-1": null}, "ground_state": {"method": "r²SCAN", "program": "dft", "energy_above_hull_meV_per_atom": 0, "magnetic_order": "ferromagnetic", "kind_of_order_is_decided_in_this_method": false}, "notes_on_the_results": {"notes": ["In r²SCAN the gap is under 0.3 eV, so the crystal was relaxed again in PBEsol+U, with a U of 3.5 eV on Rh. These results are for that crystal, and the structure that is given is the one from which it began. The new cell is 0.8% smaller, and its gap on the k-mesh is 0.17 eV. In PBEsol+U the least direct gap is only 0.22 eV, under our limit of 0.3 eV, below which the response to a field may not be converged. So the spectrum's numbers are only as calculated, and none but the number of lines counts as a value.", "The Born charges, as means over directions and each element's atoms, are 2.94 for Ba, 1.90 for Rh, −0.64 for O and −1.05 for F. A line's dipole needn't follow from the mean Born charges, since their principal values run from 0.78 to 2.63 for Rh, from −3.87 to 2.53 for O and from −2.47 to 0.13 for F.", "The crystal has no gap in r²SCAN, and a separate run found one of 0.77 eV in HSE06. That gap is from a start with the d or f orbitals filled another way, which ends 2 meV per atom below the usual start, with no atom moved. A run from such a start needn't keep the magnetic order.", "The remaining notes are on the crystal's structure and ground state.", "The magnetic order is undecided, since the lowest states are too close to rank with confidence.", "The ground state's Fermi level lies about 1.1 eV below a gap of about 1.1 eV, with 4 holes between them for every 28 atoms.", "The ground state leaves out spin–orbit coupling, which is strong on Rh, and can change or remove the moments, and with them the order and any gap."]}, "run_times": {"this_property": ["PBEsol+U single point, 6 runs (28 atoms, 36 k-points, spin-polarised): 37 to 64 s each on 4 vCPUs (Intel Xeon), summing to 4.9 min.", "PBEsol+U single point, 2 runs (28 atoms, spin-polarised): 17 s (100 k-points) and 27 s (128 k-points) on 16 vCPUs (Intel Xeon).", "PBEsol+U search for the lowest filling of the orbitals (28 atoms, 8 k-points, spin-polarised, light settings): 5.8 min on 4 vCPUs (Intel Xeon).", "PBEsol+U relaxation (28 atoms, 100 k-points, spin-polarised, 7 steps): 20 s on 16 vCPUs (AMD EPYC).", "PBEsol+U single point with band energies, 2 runs (28 atoms, 100 k-points, spin-polarised): 29 s (bands at 8 k-points) and 36 s (bands at 85 k-points) on 16 vCPUs (Intel Xeon).", "PBEsol+U DFPT Γ-point phonons, permittivity and Born charges with their ground state (28 atoms, 100 k-points, 336-point k-mesh for the density and further k-points of its own for the field's response, spin-polarised): 12 min on 32 vCPUs (Intel Xeon).", "PBEsol+U DFPT Γ-point phonons with their ground state (28 atoms, 384 k-points, spin-polarised): 44 min on 16 vCPUs (Intel Xeon).", "Together these used 20 vCPU-hours."]}}